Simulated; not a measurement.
{"series": "Ordered monolayers: R = 11-aminoundecyl; bare AlN(10-10); 4.32 molecules per nm²", "what_changes": "the head", "about": "These values are gathered from the members' own records, and the series may have further members that aren't given here. A pair of members is compared in the methods that have both. The methods disagree on it if two put it in opposite orders, each by more than any stated margin, and it's otherwise too close to tell if one is within that margin. Signs are counted likewise. A percentage is null where the mean size is within the margin. Agreement between methods doesn't show that they're right.", "quantities": [{"quantity": "the energy of the equation, per molecule, in eV", "methods_and_checks": ["Plane-wave PAW DFT in VASP 6.6.1, at 0 K with no vibrations. rev-vdW-DF2 relaxed the structures, and r²SCAN+rVV10, optB88-vdW and BEEF-vdW are single points on those. These calculations missed our marks against measured monolayers, as their changes of work function are off by 69 to 87%, mostly too negative, and their energies are unchecked. A second, harder search of 55 random layers found a packing over 0.1 eV lower for 3 of them, by up to 0.3 eV (16%). It moved their changes of work function, which depend strongly on the packing, by about 0.14 eV (12%) on average, and by up to 1.6 eV."], "members": [{"member": "R–COOH → RCOO* + H*", "rev-vdW-DF2": -4.85, "r²SCAN+rVV10": -5.11, "optB88-vdW": -5.4, "BEEF-vdW": -4.52}, {"member": "R–PO(OH)₂ → RPO₃H* + H*", "note": "Protons moved as it relaxed. In each cell the molecules have given 4 to the face, where by the equation they give 2. The values are of the relaxed structure. The molecules have pulled 1 Al a cell out of the face, so they may go on to etch it.", "rev-vdW-DF2": -6.51, "r²SCAN+rVV10": -6.93, "optB88-vdW": -7.13, "BEEF-vdW": -6.03}, {"member": "R–SH → RS* + H*", "rev-vdW-DF2": -3.93, "r²SCAN+rVV10": -4.09, "optB88-vdW": -4.37, "BEEF-vdW": -3.52}], "agreement": {"margin": 0.1, "all methods": {"on_each_member's_sign": {"agree": 3, "disagree": 0}, "on_each_pair's_order": {"agree": 3, "disagree": 0}}, "r²SCAN+rVV10 against rev-vdW-DF2": {"on_each_member's_sign": {"agree": 3, "disagree": 0}, "on_each_pair's_order": {"agree": 3, "disagree": 0}, "mean_difference": -0.28, "mean_absolute_difference_as_percent_of_the_mean_size": 5.5, "mean_absolute_difference_in_changes_between_members_as_percent_of_their_mean_size": 10.1}, "optB88-vdW against rev-vdW-DF2": {"on_each_member's_sign": {"agree": 3, "disagree": 0}, "on_each_pair's_order": {"agree": 3, "disagree": 0}, "mean_difference": -0.537, "mean_absolute_difference_as_percent_of_the_mean_size": 10.5, "mean_absolute_difference_in_changes_between_members_as_percent_of_their_mean_size": 7.0}, "BEEF-vdW against rev-vdW-DF2": {"on_each_member's_sign": {"agree": 3, "disagree": 0}, "on_each_pair's_order": {"agree": 3, "disagree": 0}, "mean_difference": 0.407, "mean_absolute_difference_as_percent_of_the_mean_size": 8.0, "mean_absolute_difference_in_changes_between_members_as_percent_of_their_mean_size": 5.8}}}, {"quantity": "the change of work function, in eV", "methods_and_checks": ["Plane-wave PAW DFT in VASP 6.6.1, at 0 K with no vibrations. rev-vdW-DF2 relaxed the structures, and r²SCAN+rVV10, optB88-vdW and BEEF-vdW are single points on those. These calculations missed our marks against measured monolayers, as their changes of work function are off by 69 to 87%, mostly too negative, and their energies are unchecked. A second, harder search of 55 random layers found a packing over 0.1 eV lower for 3 of them, by up to 0.3 eV (16%). It moved their changes of work function, which depend strongly on the packing, by about 0.14 eV (12%) on average, and by up to 1.6 eV."], "members": [{"member": "R–COOH → RCOO* + H*", "rev-vdW-DF2": -0.95, "r²SCAN+rVV10": -0.94, "optB88-vdW": -0.94, "BEEF-vdW": -0.8}, {"member": "R–PO(OH)₂ → RPO₃H* + H*", "note": "Protons moved as it relaxed. In each cell the molecules have given 4 to the face, where by the equation they give 2. The values are of the relaxed structure. The molecules have pulled 1 Al a cell out of the face, so they may go on to etch it.", "rev-vdW-DF2": -1.66, "r²SCAN+rVV10": -1.61, "optB88-vdW": -1.65, "BEEF-vdW": -1.49}, {"member": "R–SH → RS* + H*", "rev-vdW-DF2": -0.59, "r²SCAN+rVV10": -0.55, "optB88-vdW": -0.57, "BEEF-vdW": -0.45}], "agreement": {"margin": 0.3, "all methods": {"on_each_member's_sign": {"agree": 3, "disagree": 0}, "on_each_pair's_order": {"agree": 3, "disagree": 0}}, "r²SCAN+rVV10 against rev-vdW-DF2": {"on_each_member's_sign": {"agree": 3, "disagree": 0}, "on_each_pair's_order": {"agree": 3, "disagree": 0}, "mean_difference": 0.0333, "mean_absolute_difference_as_percent_of_the_mean_size": 3.1, "mean_absolute_difference_in_changes_between_members_as_percent_of_their_mean_size": 3.7}, "optB88-vdW against rev-vdW-DF2": {"on_each_member's_sign": {"agree": 3, "disagree": 0}, "on_each_pair's_order": {"agree": 3, "disagree": 0}, "mean_difference": 0.0133, "mean_absolute_difference_as_percent_of_the_mean_size": 1.3, "mean_absolute_difference_in_changes_between_members_as_percent_of_their_mean_size": 0.9}, "BEEF-vdW against rev-vdW-DF2": {"on_each_member's_sign": {"agree": 3, "disagree": 0}, "on_each_pair's_order": {"agree": 3, "disagree": 0}, "mean_difference": 0.153, "mean_absolute_difference_as_percent_of_the_mean_size": 14.4, "mean_absolute_difference_in_changes_between_members_as_percent_of_their_mean_size": 2.8}}}]}